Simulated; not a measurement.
{"reaction": "MoOF4 + Al(C2H5)3 → MoO(C2H5)F3 + Al(C2H5)2F", "what": "Exchange of ligands in the gas: F on Mo changes places with C2H5 on the Al of Al(C2H5)3.", "about": "One reaction of two uncharged molecules in the gas. The first is a precursor for atomic layer or chemical vapour deposition, a fragment of one or the product of its earlier exchanges, and the other a co-reactant, etchant, by-product or radical that it may meet. Such reactions run where doses overlap, and are only analogues of those on a surface. The reaction was listed by rule, so the same pair may react faster in another way, and its molecules may never have been made. Each is taken as a monomer, though some, such as BH3 and many of Al's, dimerise. Formulas show which atoms are joined, and no multiple bonds.", "method": {"program": "PySCF 2.15.1, in Gaussian basis sets with density fitting. Elements beyond Kr have scalar-relativistic core potentials, and lighter ones no relativity.", "search": "The learned potential OrbMol-v2 searched each molecule's shapes, conformers and spins. It sought the path from random guesses with the bonds half made, and by drawing the free molecules together, and followed each saddle down on both sides. Isomers of one complex are taken to interconvert freely.", "structures": "The lowest few forms of each molecule and the lowest path's saddles were relaxed in ωB97X-D3(BJ), in def2-TZVP with def2-SVP on C and H. So were that path's intermediates, and the reactants' complex and the deepest one where the potential binds them by over 34 kJ/mol, in one whole spin. That functional also gave the harmonic vibrations (by finite differences), the dipoles, the Mayer bond orders and the Hirshfeld charges, whose free atoms are spherical, spin-restricted Hartree–Fock ones. A structure that is marked as repeated is ωB97X-V's instead, as are its vibrations.", "energies": "Single points on those structures in def2-TZVPD, with no counterpoise correction. ωB97M-V is the main method, and each molecule has the spin that is lowest in it. Open shells are unrestricted, and so is a singlet saddle, pair's complex or molecule with a partly filled d shell, where ωB97X-D3(BJ) finds that lower. Those states were tested for stability only in that functional, from which the others start. The d⁰ molecules of Cr, Ru and Os were tested too, unless a doubt says otherwise, but are taken as open shells only where all four functionals prefer that by 8 kJ/mol or more, since exact exchange favours it. Other singlet molecules are restricted and untested. r²SCAN has no exact exchange, and usually puts barriers too low. Spin–orbit coupling is left out, but for the levels of free O, OH and halogen atoms, which are from separate first-order PBE0 runs in our DFT code.", "CCSD(T)": "On restricted Hartree–Fock orbitals with a frozen core, in def2-TZVPP, plus MP2's change on going to def2-QZVPP. It isn't extrapolated to a complete basis. Transition metals' outer s and p shells, and the d shells of Ga to Br and In to I, are correlated in these valence bases with no counterpoise correction, which overbinds their saddles and complexes (by up to 26 kJ/mol, or 39%, in a few tests in MP2).", "thermal_terms": "Ideal gases at 1 bar, of rigid rotors with unscaled harmonic vibrations, each in one conformer. The entropy of modes under about 100 cm⁻¹ is damped by Grimme's formula. All the methods share these terms.", "rates": "Transition-state theory from the free reactants over each saddle, with Eckart's tunnelling. That is in series with their meeting, as hard spheres 5 Å across, and with the products' parting, by detailed balance with such a meeting (or for a single product, with its falling apart at kT/h). They're forward rates, in the limit of high pressure, with any complex in a steady state. An error of 10 kJ/mol changes one eightfold at 300 °C. The shared entropies' error can be tenfold too, and isn't in the spread."}, "known_errors": ["Against measurements on small molecules, ωB97M-V missed three of our five marks. Its reaction enthalpies are off by 7 kJ/mol on average (8%) in 27 cases with no transition metal, which passed, and by 20 (24%) in 14 with one, which missed. Its 16 rates of abstraction are off threefold on average, which passed. Its 12 other rates are off twentyfold, and their changes between like cases by 106%, which missed. The worst are its only two of transition metals: Ti(NMe2)4 with NH3 is ten million times too slow, for no known reason, and Fe(CO)4 with H2, which changes spin, 20,000 times too fast. Its 20 activation energies are off by 7 kJ/mol (42%), which missed. In that order CCSD(T), which lacks that Ti case, is off by 6%, 16%, elevenfold, eightfold and 21%. Four more cases have no calculated rate. Nearly all the rates are of silanes and germanes, and none is of Mo, W, Ru, Rh or Ir, nor of an exchange between centres, a silylation, an addition to an oxo or a transfer of O.", "In 47 random cases with a rate, most of them small, a separate search from other random starts gave one over ten times higher in 1 (2%), by 300,000 times, and over ten times lower in 2.", "DFT refines only the potential's lowest saddle for a stage, unless that fails. "], "molecules": {"MoOF4": {"spin": "singlet", "reacting_bonds": ["Mo–F 1.84 Å, order 0.90"], "charges_e": ["Mo +1.13"], "dipole_D": 0.24, "symmetry_number": 4}, "Al(C2H5)3": {"spin": "singlet", "reacting_bonds": ["Al–C 1.96 Å, order 1.03"], "charges_e": ["Al +0.57"], "dipole_D": 0.0, "symmetry_number": 3}, "MoO(C2H5)F3": {"spin": "singlet", "reacting_bonds": ["Mo–C 2.11 Å, order 1.04"], "charges_e": ["Mo +1.02"], "dipole_D": 2.37, "symmetry_number": 1}, "Al(C2H5)2F": {"spin": "singlet", "reacting_bonds": ["Al–F 1.67 Å, order 1.06"], "charges_e": ["Al +0.63"], "dipole_D": 1.93, "symmetry_number": 1}}, "reaction_enthalpy_at_298_K_kJ_mol": {"ωB97M-V": -100.5, "PW6B95-D3(BJ)": -102.5, "PBE0-D3(BJ)": -96.0, "r²SCAN-D4": -87.8, "CCSD(T)": -110.1, "range": "22.3 kJ/mol, 22% of their mean size", "signs": "agree"}, "of_which_zero_point_kJ_mol": 3.1, "reaction_entropy_at_298_K_J_mol_K": 15.8, "ωB97M-V_reaction_free_energy_at_1_bar_kJ_mol": {"100 °C": -106.7, "200 °C": -108.7, "300 °C": -110.7, "400 °C": -112.8}, "paths": [{"whole_spin": "singlet", "tries": 128, "path": "The lowest found. A lower one may exist.", "stages": [{"no_barrier": "On the potential the free reactants can fall together into an intermediate with both the old and the new bonds with no barrier. ωB97X-D3(BJ) single points at 26 places on that approach, from +4 to -76 kJ/mol over those molecules in their lowest spins, show none over 4 kJ/mol, though one between two of them wouldn't show, and that functional and basis tend to bind more than ωB97M-V does."}, {"saddle_between": "an intermediate with both the old and the new bonds and the products' complex, by descents in DFT", "imaginary_mode_cm-1": "64i", "enthalpy_over_the_free_reactants_at_298_K_kJ_mol": {"ωB97M-V": -63.5, "PW6B95-D3(BJ)": -70.7, "PBE0-D3(BJ)": -59.0, "r²SCAN-D4": -60.3, "range": "11.7 kJ/mol, 18% of their mean size", "signs": "agree"}, "of_which_zero_point_kJ_mol": 7.3, "entropy_at_298_K_J_mol_K": -187.0, "parting": ["Mo–F 2.40 Å, order 0.21", "Al–C 2.71 Å, order 0.09"], "forming": ["Mo–C 2.21 Å, order 0.92", "Al–F 1.71 Å, order 0.80"], "charge_on_the_first_reactants_atoms_e": -0.18, "structure_Å": "Mo 0.00 0.00 0.00; F 0.95 1.11 1.09; F -1.03 -1.48 -1.59; F 1.39 -0.08 -1.22; F -1.59 0.49 0.81; O 0.03 -1.54 0.60; Al -1.67 -0.89 -3.05; C -0.86 1.25 -1.60; H -0.08 2.03 -1.48; H -0.63 0.92 -2.64; C -2.24 1.87 -1.45; H -2.49 2.51 -2.31; H -2.29 2.49 -0.55; H -3.03 1.12 -1.35; C -3.62 -0.86 -3.09; H -3.92 -1.49 -3.95; H -3.98 0.16 -3.36; C -4.30 -1.36 -1.81; H -4.02 -0.75 -0.93; H -5.40 -1.34 -1.88; H -4.00 -2.39 -1.57; C -0.51 -0.89 -4.61; H -0.75 -1.82 -5.15; H -0.84 -0.09 -5.29; C 1.00 -0.80 -4.37; H 1.58 -0.89 -5.31; H 1.29 0.15 -3.89; H 1.35 -1.60 -3.70"}], "lowest_complexes_found": [{"what": "the products' complex", "enthalpy_over_the_free_reactants_at_298_K_kJ_mol": {"ωB97M-V": -213.6, "PW6B95-D3(BJ)": -216.8, "PBE0-D3(BJ)": -196.1, "r²SCAN-D4": -200.9, "range": "20.7 kJ/mol, 10% of their mean size", "signs": "agree"}, "entropy_at_298_K_J_mol_K": -186.5, "parting": ["Mo–F 2.21 Å, order 0.32", "Al–C 3.39 Å, order 0.00"], "forming": ["Mo–C 2.10 Å, order 1.14", "Al–F 1.80 Å, order 0.60"], "other_bonds_between_the_two": ["F–Al 1.84 Å, order 0.52"], "charge_on_the_first_reactants_atoms_e": -0.11}, {"what": "the reactants' complex", "enthalpy_over_the_free_reactants_at_298_K_kJ_mol": {"ωB97M-V": -39.1, "PW6B95-D3(BJ)": -42.4, "PBE0-D3(BJ)": -35.1, "r²SCAN-D4": -44.8, "range": "9.7 kJ/mol, 24% of their mean size", "signs": "agree"}, "entropy_at_298_K_J_mol_K": -169.6, "parting": ["Mo–F 1.90 Å, order 0.64", "Al–C 1.98 Å, order 0.98"], "forming": ["Mo–C 3.64 Å, order 0.00", "Al–F 2.11 Å, order 0.19"], "other_bonds_between_the_two": ["Mo–C 3.23 Å, order 0.12"], "charge_on_the_first_reactants_atoms_e": 0.17}]}], "rates": {"°C": [100, 200, 300, 400], "log10_rate_constant_cm3_per_molecule_and_s": {"ωB97M-V": [-9.6, -9.6, -10.2, -10.8], "PW6B95-D3(BJ)": [-9.6, -9.6, -9.8, -10.3], "PBE0-D3(BJ)": [-9.6, -9.8, -10.5, -11.1], "r²SCAN-D4": [-9.6, -9.8, -10.4, -11.0], "range": [0.0, 0.2, 0.7, 0.8]}, "ωB97M-V_log10_chance_per_collision": [0.0, -0.1, -0.7, -1.3], "ωB97M-V_limited_at_300_°C_by": "a saddle", "ωB97M-V_tunnelling_factor_at_the_highest_saddle": [1.0, 1.0, 1.0, 1.0]}, "doubts": ["Some of these results are doubtful; see the notes after them."], "notes_on_the_results": {"doubts": ["Its highest saddle lies below the free reactants in electronic energy, where transition-state theory overstates the rate."]}, "run_times": ["search over shapes, conformers and spins, with the learned potential OrbMol-v2, 4 runs (6 to 22 atoms): 22 to 98 s each on 4 vCPUs (AMD EPYC, Intel Xeon).", "ωB97X-D3(BJ) relaxations and vibrations, and single points in four functionals, in PySCF, 4 runs (6 to 22 atoms): 175 to 856 s each on 8 vCPUs (AMD EPYC, Intel Xeon).", "search for a reaction's path, with the learned potential OrbMol-v2 (28 atoms): 1,318 s on 16 vCPUs (AMD EPYC).", "ωB97X-D3(BJ) single points along a path, in PySCF (28 atoms): 1,149 s on 16 vCPUs (Intel Xeon).", "ωB97X-D3(BJ) saddle search and vibrations, and single points in four functionals, in PySCF (28 atoms): 10,465 s on 16 vCPUs (AMD EPYC).", "ωB97X-D3(BJ) relaxation of a complex, its vibrations, and single points in four functionals, in PySCF, 3 runs (28 atoms): 4,262 to 4,735 s each on 16 vCPUs (AMD EPYC, Intel Xeon).", "ωB97X-V relaxation of a complex, its vibrations, and single points in four functionals, in PySCF (28 atoms): 5,402 s on 32 vCPUs (Intel Xeon).", "CCSD(T) in a triple-zeta basis, and MP2 in that and a quadruple-zeta one, in PySCF (6 atoms): 485 s on 8 vCPUs (AMD EPYC).", "CCSD(T) in a triple-zeta basis, and MP2 in that and a quadruple-zeta one, in PySCF (22 atoms): 1,993 s on 32 vCPUs (AMD EPYC).", "CCSD(T) in a triple-zeta basis, and MP2 in that and a quadruple-zeta one, in PySCF, 2 runs (12 to 16 atoms): 998 to 1,876 s each on 16 vCPUs (AMD EPYC)."]}